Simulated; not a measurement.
{"film": "amorphous In–Zn oxide (In:Zn = 2:1)", "defect": "an added H₂ molecule", "series": "H₂ molecules in amorphous In–Zn oxide (In:Zn = 2:1), from site to site", "method": "Plane-wave PAW DFT in our DFT code, at the one k-point (¼, ¼, ¼) and at the film's own fixed lattice. r²SCAN found the structures, with the middle of a smooth cutoff at 330 eV in the searches and then at 540 eV. HSE06, DD-PBE0 and HISS are single points at those structures, at 510 eV. DD-PBE0 has 1/ε∞ = 0.246 of exact exchange, by the film's calculated ε∞, and HISS is a double range-separated hybrid. An even number of electrons was relaxed without spin, and then tested for a lower magnetic state in r²SCAN, but in the hybrids only at saddles with a narrow gap. \"HSE06, relaxed\" is no single point, but has each structure converged again in HSE06. At each charge DFT relaxed starting structures about the site, and for a full shell that stayed there a learned potential proposed more. The lowest form at the site was taken, which needn't be the lowest in the cell. Where hops were searched, it then settled, step by step, into any lower minimum that it reaches with its electrons kept, either over less than 0.2 eV or, if that minimum is no hop away, by a way no higher than its lowest hop. Values are for the settled form unless they say otherwise. Only intact H₂ was searched, and a split pair may lie lower. Its turning is treated as a harmonic vibration, which is crude in a wide void. A hop moves an O or H by over 1.5 Å to another site, or changes what an H is bonded to. It keeps any trapped electrons at every minimum and saddle on its way, and in r²SCAN has a barrier back of at least 0.15 eV. Its barrier is r²SCAN's highest saddle over the start, with no zero-point energy or correction for images. Where it has several, those within 0.1 eV of that one were tested too, and some lower ones, as where its prefactor is large. Its rate adds the waiting time over any of them that lengthens the wait by a quarter or more in some method. An untested one may still be the slowest. A rate is along that one way, and counts no time in any minimum but the start. A hop's end may fall further. A single hop may be undone, so these aren't the activation energies of diffusion. Climbing-image nudged elastic bands (NEBs) ran towards the likeliest neighbouring minima. A saddle was sought at each hump, and any that converged was relaxed down both sides, until saddles, or NEBs with no hump, joined the two ends, or a few rounds had run. The lowest hops found are given, with each sort of end in turn. Rates are from harmonic transition-state theory with quantum modes and no thermal expansion, times Skodje and Truhlar's tunnelling factor for a parabolic barrier. A prefactor is one saddle's rate divided by exp(−barrier/kT), so it includes the zero-point energy, which the barrier leaves out. Every method's rate has r²SCAN's prefactor, in which any other mode within 15 cm⁻¹ of zero counts as 15. The modes are the whole cell's, at the lower cutoff. Structures and charges are r²SCAN's. In, Ga and Zn count as bonded to O within 2.65, 2.35 and 2.5 Å, and to H within 2.45, 2.2 and 2.25. A bond to O is broken or made if it passes that by 0.15 Å on both sides. Coordinates are in Å from the O, the vacant site, the H or the middle of two H.", "film's_making": "The film is modelled by 8 cubic, periodic and stoichiometric cells of 168 atoms, with no surface and no hydrogen of their own. A learned potential cooled each from a melt, at 30 K/ps from 1,900 to 700 K, at no pressure. Most compositions were cooled more slowly, but those like this one then tend to crystallise. r²SCAN relaxed the cells to zero pressure, though a cube keeps a shear stress of about 1 GPa, and aged them: it put a vacancy (neutral, and +2) or a proton at each O, or a hydride beside each metal atom, relaxed, undid that and relaxed again, and kept any form that was over 0.04 eV lower with no O–O or metal–metal bond. A wider search can still find lower ones. A sputtered or ALD film isn't made so, and its structure may differ.", "known_errors": "At 34 sites r²SCAN's search was repeated with twice the effort and another seed. Of their 50 lowest barriers, 37 stayed within 0.05 eV. The rest moved by a median of 24%, and three several-fold, mostly as the defect began in another form. At the full cutoff and with opposite finite differences, 12 hops' r²SCAN prefactors moved by 0.08 of a decade (root mean square; 20%), but the harmonic approximation itself wasn't tested. Converged again in cells eight times as large, in r²SCAN at the lower cutoff, 61 barriers moved by 0.10 eV (root mean square; 12% of their mean), and most where the defect rearranges the film widely. Nine more had saddles whose filled level lay over r²SCAN's conduction edge or within 0.3 eV of it, and at least four of those ionised. Even with their electrons kept at the defect, the nine fell by 25% on average (17% in HSE06 at those structures), and two by over 75%. At the same structures, 31 r²SCAN barriers differed in VASP by 0.05 eV (root mean square; 6%). Against the RPA at the same structures, 36 barriers of defects with H were on average 12% lower in r²SCAN, and 7 to 8% in HSE06 and DD-PBE0, while HISS's scattered by 12%. For 24 of bare vacancies, the root mean square difference was 5% in HSE06 and DD-PBE0, 10% in r²SCAN and 14% in HISS.", "lab_check": "We found no measured barrier or rate that is known to be this defect's, so these values are unchecked. Models of films' anneals and transistors' drift that were built on like calculations have missed their tests against measurements.", "cell": {"atoms": "In48 Zn24 O96", "side_Å": 13.0, "film's_density_g/cm³": 6.48}, "site": "cell 2, site 106, an O that was chosen beside its cell's widest void", "charges": [{"charge": "0", "start": {"hydrogen_is": "one H on metal and a hydroxyl", "hydrogen": [{"nearest_O_Å": 1.016, "next_O_Å": 2.77, "between_those_O_Å": 2.95, "nearest_O's_metals": "Zn at 2.10 Å (4 O), In at 2.15 Å (5 O), In at 2.23 Å (5 O)", "other_H_Å": 1.26, "Bader_charge_e": 0.55}, {"nearest_O_Å": 2.273, "its_metals": "Zn at 1.82 Å (4 O), In at 1.98 Å (5 O)", "other_H_Å": 1.26, "Bader_charge_e": -0.46}]}, "search": "66 relaxations at neighbouring places, 41 NEBs and 55 saddles", "hops": [{"hop": "from one H on metal and a hydroxyl to H₂", "saddles_on_the_way": 1, "H_moves_Å": [1.08, 0.9], "film's_change": {"furthest_move": "O by 0.21 Å"}, "saddle": {"its_unstable_mode_moves_most": "H", "hydrogen": [{"nearest_O_Å": 1.355, "next_O_Å": 2.84, "between_those_O_Å": 2.94, "nearest_O's_metals": "Zn at 2.01 Å (4 O), In at 2.10 Å (5 O), In at 2.16 Å (5 O)", "other_H_Å": 0.891, "Bader_charge_e": 0.33}, {"nearest_O_Å": 2.245, "its_metals": "Zn at 2.04 Å (4 O), In at 2.18 Å (5 O)", "other_H_Å": 0.891, "Bader_charge_e": -0.35}], "atoms_within_3.5_Å_of_the_moving_H_xyz": "H 0.00 0.00 0.00; H 0.25 0.18 0.84; O -0.38 -0.30 -1.27; Zn 2.29 0.12 0.89; In 0.09 2.33 1.08; Zn -0.27 1.44 -2.27; In -2.41 -0.80 -1.07; In 1.20 -1.63 -1.92; O 2.56 -0.07 -1.23; O 2.12 2.09 0.51; O -0.88 2.79 -0.79; O -0.67 -2.61 1.72; O -2.99 -0.59 1.09; O 0.86 1.18 2.90", "imaginary_wavenumber_cm⁻¹": 528}, "end": {"hydrogen_is": "H₂", "hydrogen": [{"nearest_O_Å": 1.986, "other_H_Å": 0.759, "Bader_charge_e": 0.01}, {"nearest_O_Å": 2.135, "other_H_Å": 0.759, "Bader_charge_e": -0.03}]}, "end_over_the_start_eV": {"r²SCAN": 0.05, "HSE06": 0.11, "DD-PBE0": 0.11, "HISS": 0.07, "HSE06, relaxed": 0.12}, "barrier_eV": {"r²SCAN": 0.22, "HSE06": 0.29, "DD-PBE0": 0.29, "HISS": 0.33, "HSE06, relaxed": 0.3}, "barrier's_range_across_methods": {"eV": 0.12, "percent_of_their_mean": 41}, "zero-point_change_eV": -0.1, "rates": {"100 °C": {"prefactor_THz": 140.0, "log10_of_the_rate_per_second": {"r²SCAN": 11.2, "HSE06": 10.2, "DD-PBE0": 10.2, "HISS": 9.6, "HSE06, relaxed": 10.1}, "range_in_decades": 1.6, "H's_rate_over_D's": 2.4}, "250 °C": {"prefactor_THz": 67.0, "log10_of_the_rate_per_second": {"r²SCAN": 11.7, "HSE06": 11.0, "DD-PBE0": 11.0, "HISS": 10.6, "HSE06, relaxed": 10.9}, "range_in_decades": 1.1, "H's_rate_over_D's": 1.9}, "400 °C": {"prefactor_THz": 48.0, "log10_of_the_rate_per_second": {"HSE06": 11.5, "DD-PBE0": 11.5, "HISS": 11.2, "HSE06, relaxed": 11.4}, "range_in_decades": 0.3, "H's_rate_over_D's": 1.6}}, "notes": ["No rate is given where the highest saddle counted, with its zero-point energy, is under 2kT, or where it would pass kT/h, as the theory then fails."]}, {"hop": "H moves among the metals", "saddles_on_the_way": 1, "places_move,_whichever_atoms_take_them,_by_Å": {"the hydroxyl's O": 1.04, "the proton": 0.32, "the hydride": 1.88}, "film's_change": {"furthest_move": "O by 1.05 Å", "move_over_0.5_Å": "2 O", "bonds_broken": "2 In–O", "bonds_made": "2 In–O"}, "saddle": {"its_unstable_mode_moves_most": "H", "hydrogen": [{"nearest_O_Å": 1.009, "next_O_Å": 2.84, "between_those_O_Å": 3.08, "nearest_O's_metals": "Zn at 1.97 Å (4 O), In at 2.12 Å (6 O), In at 2.41 Å (5 O)", "other_H_Å": 1.303, "Bader_charge_e": 0.55}, {"nearest_O_Å": 2.239, "its_metals": "Zn at 1.65 Å (4 O)", "other_H_Å": 1.303}], "atoms_within_3.5_Å_of_the_moving_H_xyz": "H 0.00 0.00 0.00; H -0.79 0.70 -0.77; Zn 1.39 0.80 0.37; O -1.26 0.85 -1.64; In 0.39 -0.76 -2.33; O 1.85 -0.84 1.47; O -1.53 -1.87 1.27; O 1.80 0.80 -1.92; O -0.03 1.96 2.38; O 1.22 2.85 -0.01; In 0.41 -2.35 2.09; In -0.77 3.19 0.57; O 1.03 -2.72 -1.81", "imaginary_wavenumber_cm⁻¹": 279}, "end": {"hydrogen_is": "one H on metal and a hydroxyl", "hydrogen": [{"nearest_O_Å": 0.99, "next_O_Å": 2.82, "between_those_O_Å": 3.05, "nearest_O's_metals": "Zn at 2.06 Å (4 O), In at 2.18 Å (6 O), In at 2.44 Å (6 O)", "other_H_Å": 1.408, "Bader_charge_e": 0.55}, {"nearest_O_Å": 2.396, "its_metals": "In at 1.85 Å (4 O), Zn at 1.98 Å (4 O)", "other_H_Å": 1.408, "Bader_charge_e": -0.41}]}, "end_over_the_start_eV": {"r²SCAN": 0.01, "HSE06": 0.05, "DD-PBE0": 0.04, "HISS": 0.11, "HSE06, relaxed": 0.05}, "barrier's_range_across_methods": {"eV": 0.14, "percent_of_their_mean": 28}, "zero-point_change_eV": -0.05, "rates": {"100 °C": {"prefactor_THz": 65.0, "log10_of_the_rate_per_second": {"r²SCAN": 8.0, "HSE06": 7.1, "DD-PBE0": 7.1, "HISS": 6.2}, "range_in_decades": 1.9, "H's_rate_over_D's": 1.4}, "250 °C": {"prefactor_THz": 55.0, "log10_of_the_rate_per_second": {"r²SCAN": 9.6, "HSE06": 8.9, "DD-PBE0": 9.0, "HISS": 8.3}, "range_in_decades": 1.3, "H's_rate_over_D's": 1.3}, "400 °C": {"prefactor_THz": 52.0, "log10_of_the_rate_per_second": {"r²SCAN": 10.5, "HSE06": 10.0, "DD-PBE0": 10.0, "HISS": 9.5}, "range_in_decades": 1.0, "H's_rate_over_D's": 1.3}}, "notes": ["At the saddle, relaxing in HSE06 led to another structure, with a move of 0.7 Å, so that has no value."]}, {"hop": "H moves among the metals", "saddles_on_the_way": 2, "places_move,_whichever_atoms_take_them,_by_Å": {"the hydroxyl's O": 1.41, "the proton": 1.95, "the hydride": 2.77}, "film's_change": {"furthest_move": "O by 1.42 Å", "move_over_0.5_Å": "1 O", "bonds_broken": "1 Zn–O", "bonds_made": "1 Zn–O"}, "saddle": {"its_unstable_mode_moves_most": "H", "hydrogen": [{"nearest_O_Å": 1.004, "next_O_Å": 1.68, "between_those_O_Å": 2.63, "nearest_O's_metals": "In at 2.11 Å (5 O), In at 2.11 Å (5 O)", "other_H_Å": 2.459, "Bader_charge_e": 0.63}, {"nearest_O_Å": 2.258, "its_metals": "In at 1.81 Å (5 O)", "other_H_Å": 2.459, "Bader_charge_e": -0.41}], "atoms_within_3.5_Å_of_the_moving_H_xyz": "H 0.00 0.00 0.00; In 0.15 1.47 1.04; O -0.36 -2.15 -0.57; H -0.30 -2.41 0.40; Zn -0.27 0.97 -2.24; O -0.87 2.24 -0.84; Zn 2.38 -0.60 0.97; O 2.32 1.35 0.63; In -2.35 -1.54 -0.91; O 2.60 -0.82 -1.14; O 0.93 0.37 2.93; O -1.61 1.56 2.28; Zn 2.76 1.25 -1.25; O 1.32 2.06 -2.20; In 1.34 -2.46 -1.78; O -3.20 0.48 -0.77; Zn -3.05 0.61 1.34; O -2.99 -1.31 1.20", "imaginary_wavenumber_cm⁻¹": 111}, "end": {"hydrogen_is": "one H on metal and a hydroxyl", "hydrogen": [{"nearest_O_Å": 1.005, "next_O_Å": 1.59, "between_those_O_Å": 2.58, "nearest_O's_metals": "In at 2.14 Å (5 O), In at 2.23 Å (5 O)", "other_H_Å": 3.151, "Bader_charge_e": 0.62}, {"nearest_O_Å": 2.195, "its_metals": "Zn at 1.58 Å (3 O), In at 1.91 Å (5 O)", "other_H_Å": 3.151, "Bader_charge_e": -0.42}]}, "end_over_the_start_eV": {"r²SCAN": 0.0, "HSE06": 0.06, "DD-PBE0": 0.06, "HISS": 0.11, "HSE06, relaxed": 0.06}, "barrier_eV": {"r²SCAN": 0.51, "HSE06": 0.48, "DD-PBE0": 0.48, "HISS": 0.48, "HSE06, relaxed": 0.48}, "barrier's_range_across_methods": {"eV": 0.03, "percent_of_their_mean": 7}, "zero-point_change_eV": -0.04, "other_saddles_that_slow_it": [{"over_r²SCAN's_highest_eV": {"r²SCAN": -0.07, "HSE06": -0.07, "DD-PBE0": -0.07, "HISS": -0.09}, "imaginary_wavenumber_cm⁻¹": 169, "zero-point_change_eV": 0.0, "prefactor_THz": {"100 °C": 8.9, "250 °C": 12.0, "400 °C": 14.0}}], "rates": {"100 °C": {"prefactor_THz": 21.0, "log10_of_the_rate_per_second": {"r²SCAN": 6.3, "HSE06": 6.7, "DD-PBE0": 6.8, "HISS": 6.7, "HSE06, relaxed": 6.7}, "range_in_decades": 0.4, "H's_rate_over_D's": 1.1}, "250 °C": {"prefactor_THz": 19.0, "log10_of_the_rate_per_second": {"r²SCAN": 8.2, "HSE06": 8.5, "DD-PBE0": 8.5, "HISS": 8.5, "HSE06, relaxed": 8.5}, "range_in_decades": 0.3, "H's_rate_over_D's": 1.0}, "400 °C": {"prefactor_THz": 19.0, "log10_of_the_rate_per_second": {"r²SCAN": 9.3, "HSE06": 9.5, "DD-PBE0": 9.5, "HISS": 9.5, "HSE06, relaxed": 9.5}, "range_in_decades": 0.2, "H's_rate_over_D's": 1.0}}, "notes": ["Its rates, and H's over D's (in r²SCAN), count the other saddle given too, while the barrier and the prefactor beside them are those of r²SCAN's highest alone. A height over it is from single points at both saddles, as the search left them, with spin tested only at a narrow gap. Relaxed HSE06 takes HSE06's."]}]}], "note_on_the_runs": "A run of rough relaxations has up to four, with the time of all and the steps of the longest.", "run_times": ["rough r²SCAN relaxations of a search, in our DFT code, 9 runs (170 atoms): 102 to 643 s each on 4 vCPUs (AMD EPYC).", "rough r²SCAN bands, with their saddles and descents, in our DFT code, 41 runs (170 atoms): 110 to 1,649 s each on 8 vCPUs (AMD EPYC, Intel Xeon).", "rough r²SCAN relaxations of a search, in our DFT code, 9 runs (170 atoms): 74 to 374 s each on 8 vCPUs (AMD EPYC).", "r²SCAN saddle search and single point, in our DFT code, 3 runs (170 atoms): 205 to 217 s each on 8 vCPUs (AMD EPYC).", "single points in HSE06, DD-PBE0, HISS, with the search for lower states, in our DFT code, 6 runs (170 atoms): 37 to 62 s each on one H200.", "HSE06 saddle search and single point, in our DFT code, 3 runs (170 atoms): 26 to 48 s each on one H200.", "r²SCAN relaxation and single point, in our DFT code, 3 runs (170 atoms): 164 to 208 s each on 8 vCPUs (AMD EPYC).", "HSE06 relaxation and single point, in our DFT code, 3 runs (170 atoms): 20 to 28 s each on one H200.", "the whole cell's rough r²SCAN force constants, by finite differences, in our DFT code, 4 runs (170 atoms): 194 to 206 s each on one H200.", "the whole cell's rough r²SCAN force constants, by finite differences, in our DFT code (170 atoms): 211 s on one H100.", "single points in r²SCAN, HSE06, DD-PBE0, HISS, with the search for lower states, in our DFT code, 2 runs (170 atoms): 44 to 74 s each on one H100."]}